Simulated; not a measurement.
{"formula": "CsH3As4O12", "space_group": "P1", "property": "Bader charges", "method": {"name": "r²SCAN, with Bader's analysis of the density", "program": "our DFT code", "known_error": "In our tests on over 100 crystals, our DFT code's and VASP's mean charges of an element differed by 0.01 e in the median, and by about 0.3 e at most, in perchlorates, where our DFT code's match a calculation with all the electrons."}, "notes": ["Sites are numbered by element in the order of the structure's list, and are given only where an element's atoms differ by 0.05 e or more.", "A Bader charge is not an oxidation state: in a salt it's usually smaller, and in an alloy it also counts how the atoms share the space.", "Our own script averages the atoms' charges, and gives any maximum of the density on a bond between two like atoms of a non-metal or metalloid to those atoms.", "The remaining notes are on the crystal's structure and ground state.", "The gap in r²SCAN is typically 20 to 30% too narrow, by our tests."], "structure": {"cell": {"a": 5.211, "b": 7.187, "c": 8.013, "alpha": 114.93, "beta": 94.51, "gamma": 95.14}, "sites": [["Cs", "1a", -0.0051, -0.0024, -0.0009], ["H", "1a", 0.4665, 0.0279, 0.6833], ["H", "1a", 0.5147, 0.956, 0.3171], ["H", "1a", 0.9671, 0.5163, 0.0232], ["As", "1a", 0.1407, 0.3624, 0.6929], ["As", "1a", 0.3886, 0.6744, 0.5587], ["As", "1a", 0.5905, 0.3085, 0.4472], ["As", "1a", 0.8358, 0.6223, 0.3182], ["O", "1a", 0.1028, 0.7601, 0.4737], ["O", "1a", 0.0926, 0.3577, 0.8911], ["O", "1a", 0.2076, 0.6135, 0.7236], ["O", "1a", 0.3094, 0.4101, 0.3821], ["O", "1a", 0.4038, 0.2376, 0.6127], ["O", "1a", 0.4773, 0.927, 0.735], ["O", "1a", 0.5013, 0.058, 0.267], ["O", "1a", 0.5774, 0.7503, 0.3911], ["O", "1a", 0.6752, 0.5764, 0.6193], ["O", "1a", 0.7733, 0.3704, 0.2771], ["O", "1a", 0.874, 0.6342, 0.1157], ["O", "1a", 0.8805, 0.2255, 0.5255]], "relaxed_in": "r²SCAN", "starting_structure": "a guess, made by putting other elements into another crystal's structure, and relaxing or resizing it with learned potentials"}, "values": {"mean_charges_e": {"Cs": 0.93, "H": 0.65, "As": 2.87, "O": -1.2}, "charges_of_unlike_sites_e": {"As1": 2.84, "As2": 2.9, "As3": 2.9, "As4": 2.86}, "mean_basin_volumes_Å3": {"Cs": 35.9, "H": 1.7, "As": 6.8, "O": 15.8}}, "ground_state": {"method": "r²SCAN", "program": "our DFT code", "energy_above_hull_meV_per_atom": 0, "magnetic_order": "none"}, "notes_on_the_results": {"notes": ["The basins leave out 4% of the cell, where the density is under 0.001 electrons per bohr³."]}, "run_times": {"this_property": ["Our DFT code, r²SCAN single point with Bader charges (20 atoms, 160 k-points): 55 s on 16 vCPUs (Intel Xeon)."]}}